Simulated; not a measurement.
{"series": "added HX (9.3 per nm², or 18 for each (1×1) cell of the unreconstructed face), on bare bixbyite Y₂O₃(111)", "what_changes": "the halogen X", "about": "These values are gathered from the members' own records, and the series may have further members that aren't given here. A pair of members is compared in the methods that have both. The methods disagree on it if two put it in opposite orders, each by more than any stated margin, and it's otherwise too close to tell if one is within that margin. Signs are counted likewise. A percentage is null where the mean size is within the margin. Agreement between methods doesn't show that they're right.", "quantities": [{"quantity": "the mean energy of HX(g) → HX(surface, split or whole), in eV", "methods_and_checks": ["r²SCAN+rVV10, on the lowest structures that a search on learned potentials and DFT's relaxations found. A mean or a change counts from the starting surface. RPBE, rev-vdW-DF2 and HSE06 are single points on the r²SCAN+rVV10 structures and lattice, and of those only rev-vdW-DF2 has dispersion. The cell keeps the untreated lattice, so a modified layer can be strained. Energies have no zero-point, thermal or spin–orbit terms, and none is a barrier. These values haven't been checked against measurements."], "members": [{"member": "F", "note": "Back bonds broken in the cell: 13. Added atoms that lie beneath a neighbour, other than H on N, O or a halogen: 6. Still whole: 0 of the 18 HF. Formed, and still on the surface: 4 H₂O (3 bonded to an atom of the surface).", "r²SCAN+rVV10": -2.11, "RPBE": -1.44, "rev-vdW-DF2": -1.87, "HSE06": -1.82}, {"member": "Cl", "note": "Back bonds broken in the cell: 22. Added atoms that lie beneath a neighbour, other than H on N, O or a halogen: 4. Atoms other than H, N, O, S and halogens that lie over 1.2 Å from the starting places that they best match: 4 Y (up to 7.9 Å; 2 lifted by over 1.5 Å, and at most 4.7). Still whole: 0 of the 18 HCl. New bonds among the surface's own atoms: 11 Y–O. Formed, and still on the surface: 2 H₂O (2 bonded to an atom of the surface).", "r²SCAN+rVV10": -1.8, "RPBE": -1.1, "rev-vdW-DF2": -1.57, "HSE06": -1.53}, {"member": "Br", "note": "Back bonds broken in the cell: 21. Added atoms that lie beneath a neighbour, other than H on N, O or a halogen: 3. Atoms other than H, N, O, S and halogens that lie over 1.2 Å from the starting places that they best match: 2 Y (up to 4.7 Å; 2 lifted by over 1.5 Å, and at most 4.2). Still whole: 0 of the 18 HBr. New bonds among the surface's own atoms: 8 Y–O. Formed, and still on the surface: 3 H₂O (2 bonded to an atom of the surface) and 1 H₃O⁺.", "r²SCAN+rVV10": -1.76, "RPBE": -1.03, "rev-vdW-DF2": -1.53, "HSE06": -1.48}], "agreement": {"margin": 0.03, "all methods": {"on_each_member's_sign": {"agree": 3, "disagree": 0}, "on_each_pair's_order": {"agree": 3, "disagree": 0}}, "RPBE against r²SCAN+rVV10": {"on_each_member's_sign": {"agree": 3, "disagree": 0}, "on_each_pair's_order": {"agree": 3, "disagree": 0}, "mean_difference": 0.7, "mean_absolute_difference_as_percent_of_the_mean_size": 37.0, "mean_absolute_difference_in_changes_between_members_as_percent_of_their_mean_size": 17.1}, "rev-vdW-DF2 against r²SCAN+rVV10": {"on_each_member's_sign": {"agree": 3, "disagree": 0}, "on_each_pair's_order": {"agree": 3, "disagree": 0}, "mean_difference": 0.233, "mean_absolute_difference_as_percent_of_the_mean_size": 12.3, "mean_absolute_difference_in_changes_between_members_as_percent_of_their_mean_size": 2.9}, "HSE06 against r²SCAN+rVV10": {"on_each_member's_sign": {"agree": 3, "disagree": 0}, "on_each_pair's_order": {"agree": 3, "disagree": 0}, "mean_difference": 0.28, "mean_absolute_difference_as_percent_of_the_mean_size": 14.8, "mean_absolute_difference_in_changes_between_members_as_percent_of_their_mean_size": 5.7}}}, {"quantity": "the rise of the vacuum level over the slab's inside, in eV", "methods_and_checks": ["r²SCAN+rVV10, on the lowest structures that a search on learned potentials and DFT's relaxations found. A mean or a change counts from the starting surface. RPBE, rev-vdW-DF2 and HSE06 are single points on the r²SCAN+rVV10 structures and lattice, and of those only rev-vdW-DF2 has dispersion. The cell keeps the untreated lattice, so a modified layer can be strained. Energies have no zero-point, thermal or spin–orbit terms, and none is a barrier. These values haven't been checked against measurements. A rebuilt layer's shift of levels depends on the structure that its search ended in, which all the methods share. In 76 such layers a second search moved it by a mean 22% (0.24 eV) in r²SCAN+rVV10, and by up to 2 eV, with a change of sign. It moved 78 plain overlayers' shifts by a mean 4%, and seven of those by 0.05 to 0.5 eV."], "members": [{"member": "F", "r²SCAN+rVV10": -0.3, "RPBE": -0.22, "rev-vdW-DF2": -0.33, "HSE06": -0.28}, {"member": "Cl", "r²SCAN+rVV10": 1.58, "RPBE": 1.62, "rev-vdW-DF2": 1.44, "HSE06": 1.63}, {"member": "Br", "r²SCAN+rVV10": 1.52, "RPBE": 1.52, "rev-vdW-DF2": 1.35, "HSE06": 1.58}], "agreement": {"margin": 0.03, "all methods": {"on_each_member's_sign": {"agree": 3, "disagree": 0}, "on_each_pair's_order": {"agree": 3, "disagree": 0}}, "RPBE against r²SCAN+rVV10": {"on_each_member's_sign": {"agree": 3, "disagree": 0}, "on_each_pair's_order": {"agree": 3, "disagree": 0}, "mean_difference": 0.04, "mean_absolute_difference_as_percent_of_the_mean_size": 3.5, "mean_absolute_difference_in_changes_between_members_as_percent_of_their_mean_size": 4.3}, "rev-vdW-DF2 against r²SCAN+rVV10": {"on_each_member's_sign": {"agree": 3, "disagree": 0}, "on_each_pair's_order": {"agree": 3, "disagree": 0}, "mean_difference": -0.113, "mean_absolute_difference_as_percent_of_the_mean_size": 10.0, "mean_absolute_difference_in_changes_between_members_as_percent_of_their_mean_size": 7.4}, "HSE06 against r²SCAN+rVV10": {"on_each_member's_sign": {"agree": 3, "disagree": 0}, "on_each_pair's_order": {"agree": 3, "disagree": 0}, "mean_difference": 0.0433, "mean_absolute_difference_as_percent_of_the_mean_size": 3.8, "mean_absolute_difference_in_changes_between_members_as_percent_of_their_mean_size": 2.1}}}, {"quantity": "the energy to take off YX₃(g), in eV", "methods_and_checks": ["r²SCAN+rVV10. Each value is one local removal from the lowest structure that a search found, with ligands from within 5 Å. What stays behind was only relaxed, so a value is an upper bound, and can jump by several eV between members with the atom that was within reach and how well its hole heals. All the methods share those structures, so their agreement doesn't make such a jump a trend in etching. None has been checked against a measurement. RPBE, rev-vdW-DF2 and HSE06 are single points on the r²SCAN+rVV10 structures and lattice, and of those only rev-vdW-DF2 has dispersion. The cell keeps the untreated lattice, so a modified layer can be strained. Energies have no zero-point, thermal or spin–orbit terms, and none is a barrier."], "members": [{"member": "F", "note": "Bonds cut: 5 Y–O and 5 Y–F. It had 2 of its 3 ligands, and took 1 from other atoms.", "r²SCAN+rVV10": 5.51, "RPBE": 2.34, "rev-vdW-DF2": 4.67, "HSE06": 4.1}, {"member": "Cl", "note": "Bonds cut: 3 Y–O and 3 Y–Cl. It had 3 of its 3 ligands already.", "r²SCAN+rVV10": 3.3, "RPBE": 1.58, "rev-vdW-DF2": 2.95, "HSE06": 2.44}, {"member": "Br", "note": "Bonds cut: 3 Y–O and 1 Y–Br. It had 3 of its 3 ligands, but by the net change it left 1 of those behind, and took 1 from other atoms.", "r²SCAN+rVV10": 2.96, "RPBE": 1.09, "rev-vdW-DF2": 2.72, "HSE06": 2.01}], "agreement": {"margin": 0.03, "all methods": {"on_each_member's_sign": {"agree": 3, "disagree": 0}, "on_each_pair's_order": {"agree": 3, "disagree": 0}}, "RPBE against r²SCAN+rVV10": {"on_each_member's_sign": {"agree": 3, "disagree": 0}, "on_each_pair's_order": {"agree": 3, "disagree": 0}, "mean_difference": -2.25, "mean_absolute_difference_as_percent_of_the_mean_size": 57.4, "mean_absolute_difference_in_changes_between_members_as_percent_of_their_mean_size": 56.9}, "rev-vdW-DF2 against r²SCAN+rVV10": {"on_each_member's_sign": {"agree": 3, "disagree": 0}, "on_each_pair's_order": {"agree": 3, "disagree": 0}, "mean_difference": -0.477, "mean_absolute_difference_as_percent_of_the_mean_size": 12.1, "mean_absolute_difference_in_changes_between_members_as_percent_of_their_mean_size": 23.5}, "HSE06 against r²SCAN+rVV10": {"on_each_member's_sign": {"agree": 3, "disagree": 0}, "on_each_pair's_order": {"agree": 3, "disagree": 0}, "mean_difference": -1.07, "mean_absolute_difference_as_percent_of_the_mean_size": 27.4, "mean_absolute_difference_in_changes_between_members_as_percent_of_their_mean_size": 21.6}}}, {"quantity": "the energy to take off H₂O(g), in eV", "methods_and_checks": ["r²SCAN+rVV10. Each value is one local removal from the lowest structure that a search found, with ligands from within 5 Å. What stays behind was only relaxed, so a value is an upper bound, and can jump by several eV between members with the atom that was within reach and how well its hole heals. All the methods share those structures, so their agreement doesn't make such a jump a trend in etching. None has been checked against a measurement. RPBE, rev-vdW-DF2 and HSE06 are single points on the r²SCAN+rVV10 structures and lattice, and of those only rev-vdW-DF2 has dispersion. The cell keeps the untreated lattice, so a modified layer can be strained. Energies have no zero-point, thermal or spin–orbit terms, and none is a barrier."], "members": [{"member": "F", "note": "Bonds cut: none. It had 2 of its 2 ligands already.", "r²SCAN+rVV10": 0.84, "RPBE": 0.57, "rev-vdW-DF2": 0.8, "HSE06": 0.73}, {"member": "Cl", "note": "Bonds cut: 3 Y–O and 1 O–H. It had 1 of its 2 ligands, and took 1 from other atoms.", "r²SCAN+rVV10": 0.93, "RPBE": 0.08, "rev-vdW-DF2": 0.71, "HSE06": 0.55}, {"member": "Br", "note": "Bonds cut: none. It had 2 of its 2 ligands already.", "r²SCAN+rVV10": 0.76, "RPBE": 0.21, "rev-vdW-DF2": 0.67, "HSE06": 0.53}], "agreement": {"margin": 0.03, "all methods": {"on_each_member's_sign": {"agree": 3, "disagree": 0}, "on_each_pair's_order": {"agree": 1, "disagree": 2}}, "RPBE against r²SCAN+rVV10": {"on_each_member's_sign": {"agree": 3, "disagree": 0}, "on_each_pair's_order": {"agree": 1, "disagree": 2}, "mean_difference": -0.557, "mean_absolute_difference_as_percent_of_the_mean_size": 66.0, "mean_absolute_difference_in_changes_between_members_as_percent_of_their_mean_size": 341.2}, "rev-vdW-DF2 against r²SCAN+rVV10": {"on_each_member's_sign": {"agree": 3, "disagree": 0}, "on_each_pair's_order": {"agree": 2, "disagree": 1}, "mean_difference": -0.117, "mean_absolute_difference_as_percent_of_the_mean_size": 13.8, "mean_absolute_difference_in_changes_between_members_as_percent_of_their_mean_size": 105.9}, "HSE06 against r²SCAN+rVV10": {"on_each_member's_sign": {"agree": 3, "disagree": 0}, "on_each_pair's_order": {"agree": 1, "disagree": 1, "too_close_to_tell": 1}, "mean_difference": -0.24, "mean_absolute_difference_as_percent_of_the_mean_size": 28.5, "mean_absolute_difference_in_changes_between_members_as_percent_of_their_mean_size": 158.8}}}]}